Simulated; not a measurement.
{"material": "amorphous La₅₉Al₂₂Si₁₉ oxide", "family": "silicate, aluminate and oxynitride glasses", "design": {"Al": 22, "Mg": 0, "Sr": 0, "La": 59, "Y": 0, "Sc": 0, "Ta": 0, "Ti": 0, "nitrogen": 0}, "nominal_atomic_percent": {"La": 22.74, "Al": 8.48, "Si": 7.32, "O": 61.46}, "method": "One small cell of this glass, which a learned potential quenched from the melt. r²SCAN in the DFT code relaxed the atoms without spin, in a cell whose volume the potential had set, and HSE06 was run on the result. A gap lies between a cell's highest filled and lowest empty levels at Γ, so tail and defect states count. The formation energy is from the elements' crystals and O₂ and N₂ molecules, with no correction. The quench is many orders of magnitude faster than any real melt's, and the glass has no hydrogen or pores, so a deposited film may be denser or lighter. This composition may crystallise or unmix when it is really melted.", "check_against_measurements": "None of these values has been checked against measurements.", "atoms_in_the_cell": {"Al": 7, "La": 19, "O": 51, "Si": 6}, "shows_crystalline_order": false, "formation_energy_ev_per_atom": -3.456, "r2scan_gap_ev": 4.451, "hse06_gap_ev": 5.522, "relaxation": {"converged": true, "steps": 7, "energy_change_ev": -0.124, "largest_force_left_ev_per_angstrom": 0.02}, "structure_from_the_learned_potential": {"cubic_cell_side_angstrom": 10.788, "positions_angstrom": {"Al": [[0.05, 1.889, 2.976], [9.894, 5.432, 8.445], [2.102, 5.498, 7.139], [6.802, 2.582, 4.985], [1.627, 6.59, 4.393], [9.068, 0.436, 4.961], [8.028, 1.864, 2.238]], "La": [[6.407, 5.038, 6.834], [7.044, 4.884, 2.595], [7.055, 0.246, 7.77], [9.318, 8.116, 2.927], [10.216, 4.297, 5.48], [10.494, 0.574, 10.16], [2.1, 10.361, 2.038], [7.887, 6.985, 10.396], [3.893, 2.352, 7.741], [4.311, 5.801, 10.185], [7.362, 3.173, 9.952], [1.263, 8.088, 9.332], [4.279, 9.988, 10.067], [3.639, 8.738, 6.414], [9.734, 7.944, 6.506], [5.493, 0.239, 3.252], [4.881, 7.625, 2.809], [3.479, 3.81, 3.907], [10.667, 4.454, 1.092]], "O": [[4.703, 10.745, 7.812], [5.552, 7.174, 6.38], [9.288, 4.622, 9.856], [6.064, 6.482, 1.022], [4.096, 1.72, 10.234], [4.289, 9.883, 1.716], [8.501, 1.234, 9.239], [3.244, 7.368, 1.1], [3.476, 10.786, 4.449], [7.052, 9.166, 2.186], [10.122, 1.155, 6.188], [7.6, 7.226, 4.607], [0.439, 1.584, 1.32], [5.594, 3.529, 0.736], [7.336, 0.715, 1.135], [9.463, 9.559, 4.76], [3.53, 4.801, 7.928], [3.067, 4.028, 0.505], [8.823, 5.547, 7.041], [5.664, 9.128, 4.763], [0.906, 8.288, 2.125], [7.423, 0.97, 5.432], [1.781, 10.026, 10.543], [9.891, 7.163, 8.872], [9.239, 1.206, 3.346], [1.662, 10.619, 6.273], [8.569, 3.26, 1.41], [3.651, 8.02, 9.056], [1.116, 0.866, 3.888], [5.219, 3.12, 5.501], [10.574, 9.882, 7.942], [7.53, 8.877, 6.743], [3.812, 2.01, 2.152], [7.905, 3.934, 5.022], [2.549, 2.263, 5.642], [2.881, 7.813, 4.39], [0.998, 1.402, 8.323], [6.225, 2.641, 7.974], [1.742, 5.855, 2.74], [1.01, 6.391, 0.233], [0.566, 4.812, 7.696], [0.122, 3.557, 3.379], [6.714, 9.441, 10.25], [6.67, 2.362, 3.225], [5.024, 5.412, 3.564], [8.923, 6.165, 1.659], [10.664, 6.72, 4.677], [6.493, 5.496, 9.163], [9.113, 9.45, 0.611], [1.761, 7.263, 7.136], [2.063, 5.161, 5.381]], "Si": [[6.65, 8.114, 5.59], [1.743, 6.992, 1.564], [2.243, 0.805, 5.067], [0.406, 0.426, 7.2], [7.544, 9.906, 0.802], [4.106, 2.779, 0.71]]}}, "structure_relaxed_by_dft": {"cubic_cell_side_angstrom": 10.788, "positions_angstrom": {"Al": [[0.07, 1.878, 2.969], [9.917, 5.435, 8.455], [2.12, 5.528, 7.125], [6.8, 2.577, 4.981], [1.615, 6.599, 4.379], [9.08, 0.447, 4.959], [8.032, 1.86, 2.234]], "La": [[6.404, 5.037, 6.815], [7.014, 4.858, 2.556], [7.061, 0.267, 7.768], [9.293, 8.107, 2.935], [10.221, 4.292, 5.502], [10.501, 0.584, 10.167], [2.094, 10.252, 2.075], [7.878, 6.99, 10.372], [3.888, 2.342, 7.728], [4.313, 5.756, 10.23], [7.368, 3.19, 9.931], [1.278, 8.102, 9.357], [4.302, 10.025, 10.069], [3.629, 8.752, 6.42], [9.756, 7.958, 6.526], [5.477, 0.256, 3.267], [4.916, 7.619, 2.83], [3.424, 3.809, 3.866], [10.684, 4.435, 1.094]], "O": [[4.696, 0.001, 7.792], [5.512, 7.171, 6.364], [9.342, 4.601, 9.862], [6.064, 6.5, 1.022], [4.161, 1.759, 10.213], [4.297, 9.888, 1.73], [8.472, 1.229, 9.271], [3.247, 7.382, 1.138], [3.457, 10.777, 4.467], [7.072, 9.13, 2.194], [10.121, 1.192, 6.188], [7.548, 7.226, 4.596], [0.45, 1.6, 1.312], [5.574, 3.611, 0.714], [7.292, 0.698, 1.172], [9.482, 9.574, 4.774], [3.544, 4.837, 7.931], [3.037, 3.998, 0.531], [8.821, 5.522, 7.064], [5.673, 9.163, 4.809], [0.851, 8.217, 2.062], [7.432, 0.968, 5.426], [1.829, 10.044, 10.557], [9.889, 7.16, 8.882], [9.246, 1.224, 3.35], [1.643, 10.617, 6.285], [8.585, 3.236, 1.387], [3.613, 8.103, 9.02], [1.107, 0.818, 3.875], [5.191, 3.066, 5.476], [10.553, 9.907, 7.94], [7.524, 8.825, 6.788], [3.874, 2.016, 2.152], [7.887, 3.933, 5.051], [2.499, 2.259, 5.631], [2.855, 7.837, 4.338], [0.984, 1.422, 8.327], [6.243, 2.646, 7.952], [1.715, 5.825, 2.731], [1.092, 6.322, 0.195], [0.575, 4.844, 7.665], [0.173, 3.539, 3.389], [6.745, 9.44, 10.273], [6.68, 2.367, 3.22], [5.005, 5.38, 3.529], [8.922, 6.14, 1.637], [10.651, 6.709, 4.686], [6.501, 5.485, 9.162], [9.132, 9.502, 0.65], [1.751, 7.295, 7.117], [2.075, 5.186, 5.371]], "Si": [[6.633, 8.112, 5.614], [1.75, 6.949, 1.549], [2.211, 0.794, 5.069], [0.392, 0.448, 7.206], [7.558, 9.903, 0.827], [4.12, 2.787, 0.709]]}}, "run_times": ["a learned potential's quench at 7 K/ps in LAMMPS, 4 melts to a run, 4 runs (397 to 402 atoms): 2,365 to 2,441 s each on 4 vCPUs (Intel Xeon).", "a learned potential's quench of 6 small cells in LAMMPS (83 atoms): 297 s on 4 vCPUs (AMD EPYC).", "r²SCAN relaxation, 6 runs (78 to 83 atoms): 31 to 94 s each on 16 vCPUs (AMD EPYC, Intel Xeon).", "r²SCAN single point, 6 runs (78 to 83 atoms): 7 to 15 s each on 16 vCPUs (AMD EPYC, Intel Xeon).", "HSE06 single point, 6 runs (78 to 83 atoms): 17 to 52 s each on 16 vCPUs (AMD EPYC, Intel Xeon)."]}